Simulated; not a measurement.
{"material": "Li2AgSn", "structure_type": "space group F-43m", "space_group": "F-43m (216)", "method": "Plane-wave PAW DFT, on a perfect, fully ordered crystal. r²SCAN, PBEsol and RPBE each relaxed it at 0 K within its space group, and searched its primitive cell for a lower electronic or magnetic state. Each keeps its own lattice. The main method is r²SCAN, whose lattice and moments any further method takes, with no such search. Spin–orbit coupling is left out unless it's named. The values are thermal means at 295 K over the interpolated bands' Fermi surface, of both spins. ρλ is the resistivity times the mean free path if every state has the same path, and at equal specularity and reflection a lower one usually means that walls and grain boundaries cost less. Its mean is that of the mean conductivity. The ballistic conductance is per area of the named plane. Sheets are counted in the double-zone scheme where the space group sticks bands together. These values have no lab check of their own.", "conventional_cell_by_method": {"r²SCAN": {"a_A": 6.543}, "PBEsol": {"a_A": 6.4824}, "RPBE": {"a_A": 6.681}}, "primitive_cell_in_r²SCAN": {"vectors_A": [[0.0, 3.2715, 3.2715], [3.2715, 0.0, 3.2715], [3.2715, 3.2715, 0.0]], "fractional_sites": [["Li", 0.0, 0.0, 0.0], ["Li", 0.25, 0.25, 0.25], ["Ag", 0.5, 0.5, 0.5], ["Sn", 0.75, 0.75, 0.75]]}, "by_method": {"r²SCAN": {"rho_lambda_1e-16_ohm_m2": 12.2, "ballistic_conductance_1e15_S_m2": {"(001)": 0.613, "(110)": 0.611, "(111)": 0.625, "mean over all planes": 0.616}, "area_of_both_spins_per_A2": 25.1, "mean_speed_1e5_m_s": 10.8, "states_per_eV_and_atom": 0.259}, "PBEsol": {"rho_lambda_1e-16_ohm_m2": 11.9, "ballistic_conductance_1e15_S_m2": {"(001)": 0.626, "(110)": 0.623, "(111)": 0.637, "mean over all planes": 0.629}, "area_of_both_spins_per_A2": 25.6, "mean_speed_1e5_m_s": 10.6, "states_per_eV_and_atom": 0.261}, "RPBE": {"rho_lambda_1e-16_ohm_m2": 12.7, "ballistic_conductance_1e15_S_m2": {"(001)": 0.593, "(110)": 0.587, "(111)": 0.599, "mean over all planes": 0.593}, "area_of_both_spins_per_A2": 24.2, "mean_speed_1e5_m_s": 10.1, "states_per_eV_and_atom": 0.284}, "r²SCAN with spin–orbit coupling": {"rho_lambda_1e-16_ohm_m2": 12.4, "ballistic_conductance_1e15_S_m2": {"(001)": 0.6, "(110)": 0.601, "(111)": 0.617, "mean over all planes": 0.606}, "area_of_both_spins_per_A2": 24.7, "mean_speed_1e5_m_s": 10.6, "states_per_eV_and_atom": 0.26}, "LAK": {"rho_lambda_1e-16_ohm_m2": 12.2, "ballistic_conductance_1e15_S_m2": {"(001)": 0.611, "(110)": 0.61, "(111)": 0.626, "mean over all planes": 0.616}, "area_of_both_spins_per_A2": 25.1, "mean_speed_1e5_m_s": 11.1, "states_per_eV_and_atom": 0.252}, "TASK": {"rho_lambda_1e-16_ohm_m2": 12.2, "ballistic_conductance_1e15_S_m2": {"(001)": 0.613, "(110)": 0.61, "(111)": 0.625, "mean over all planes": 0.616}, "area_of_both_spins_per_A2": 25.1, "mean_speed_1e5_m_s": 11.2, "states_per_eV_and_atom": 0.25}, "HSE06": {"rho_lambda_1e-16_ohm_m2": 12.2, "ballistic_conductance_1e15_S_m2": {"(001)": 0.612, "(110)": 0.611, "(111)": 0.626, "mean over all planes": 0.617}, "area_of_both_spins_per_A2": 25.1, "mean_speed_1e5_m_s": 11.8, "states_per_eV_and_atom": 0.237}}, "mean_rho_lambda": {"range_across_methods_as_percent_of_their_mean": 5.9, "over_copper's_in_the_same_functional": {"r²SCAN": 1.85, "PBEsol": 1.83, "RPBE": 1.83, "r²SCAN with spin–orbit coupling": 1.88, "LAK": 1.85, "TASK": 1.85, "HSE06": 1.85}}, "sheets_in_r²SCAN_at_0_K_with_at_least_1_percent_of_the_area": [{"copies": 1, "form": "open", "percent_of_the_area": 54.0, "mean_speed_1e5_m_s": 9.97}, {"copies": 1, "form": "open", "percent_of_the_area": 38.0, "mean_speed_1e5_m_s": 11.2}, {"copies": 1, "form": "closed, around holes", "percent_of_the_area": 8.1, "mean_speed_1e5_m_s": 14.2}], "percent_of_the_projected_states_within_0.1_eV_of_the_Fermi_level_in_r²SCAN": {"Li s": 3, "Li p": 5, "Ag s": 3, "Ag p": 5, "Ag d": 8, "Sn s": 3, "Sn p": 72}, "run_times": ["r²SCAN relaxation of the crystal, with a search for lower electronic states, in the DFT code (4 atoms): 16 s on 32 vCPUs (AMD EPYC).", "PBEsol relaxation of the crystal, with a search for lower electronic states, in the DFT code (4 atoms): 18 s on 32 vCPUs (AMD EPYC).", "RPBE relaxation of the crystal, with a search for lower electronic states, in the DFT code (4 atoms): 19 s on 32 vCPUs (AMD EPYC).", "r²SCAN Fermi surface, in the DFT code (4 atoms): 11 s on 16 vCPUs (Intel Xeon).", "PBEsol Fermi surface, in the DFT code (4 atoms): 7 s on 16 vCPUs (Intel Xeon 6975P-C).", "RPBE Fermi surface, in the DFT code (4 atoms): 6 s on 16 vCPUs (Intel Xeon 6975P-C).", "r²SCAN with spin–orbit coupling Fermi surface, in the DFT code (4 atoms): 17 s on 16 vCPUs (Intel Xeon 6975P-C).", "LAK Fermi surface, in the DFT code (4 atoms): 10 s on 16 vCPUs (Intel Xeon 6975P-C).", "TASK Fermi surface, in the DFT code (4 atoms): 9 s on 16 vCPUs (AMD EPYC 9755).", "HSE06 Fermi surface, in the DFT code (4 atoms): 19 s on 16 vCPUs (Intel Xeon 6975P-C)."]}